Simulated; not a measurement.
{"formula": "Nb10Ga6N", "space_group": "P-31m", "property": "plasma frequency and Fermi velocity", "method": {"name": "r²SCAN", "program": "The DFT code and BoltzTraP2 26.3.1", "known_error": "In our tests on 28 metals, its plasma frequencies missed the measured ones by 13% in the median and were mostly too high, most of all in the magnets Fe and FeSn, at 1.7 and 2.6 times the measured."}, "notes": ["BoltzTraP2 interpolated the bands from 256 irreducible k-points. The sums over the Fermi surface are at 300 K, without spin–orbit coupling. The plasma frequency is Drude's, unscreened. All electrons are taken to have one mean free path λ, which isn't calculated. Correlations that make electrons heavier are left out."], "values": {"plasma_frequency_eV": 2.87, "rms_fermi_velocity_1e5_m_per_s": 3.78, "resistivity_times_mean_free_path_1e-16_ohm_m2": 24.5, "lowest_plasma_frequency_eV": 1.92, "highest_plasma_frequency_eV": 4.17, "resistivity_times_mean_free_path_along_best_axis_1e-16_ohm_m2": 12.4, "resistivity_times_mean_free_path_along_worst_axis_1e-16_ohm_m2": 47.4}, "structure": {"cell": {"a": 7.733, "c": 5.253}, "sites": [["Nb", "2c", "1/3", "2/3", 0], ["Nb", "2d", "1/3", "2/3", 0.5], ["Nb", "6k", 0.2339, 0, 0.2455], ["Ga", "6k", 0.402, 0, 0.7442], ["N", "1a", 0, 0, 0]], "relaxed_in": "r²SCAN", "starting_structure": "a guess, made by putting other elements into another crystal's structure, and relaxing or resizing it with learned potentials"}, "ground_state": {"method": "r²SCAN", "program": "dft", "energy_above_hull_meV_per_atom": 0, "magnetic_order": "none"}, "notes_on_the_results": {"notes": ["The plasma frequency is 1.92 eV in the ab plane and 4.17 along c, with a root mean square of 2.87. On their own k-mesh, these sums have 0.35 states per eV and atom at the Fermi level.", "The resistivity times λ is 47.4 × 10⁻¹⁶ Ω m² in the ab plane and 12.4 along c, with a harmonic mean of 24.5."]}, "run_times": {"this_property": ["r²SCAN single point with band energies, 5 runs (17 atoms, 200 k-points): from 9 s (bands at 44 k-points) to 30 s (bands at 320 k-points) on 16 vCPUs (AMD EPYC), summing to 1.7 min.", "BoltzTraP2, band interpolation and Boltzmann transport, 3 runs (17 atoms): from 3 s (8 bands, 44 irreducible k-points) to 3 s (9 bands, 256 irreducible k-points) on 4 vCPUs (Intel Xeon), summing to 9 s.", "Together these used 28 vCPU-minutes."]}}